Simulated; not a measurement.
{"material": "I4₁/amd TbPO₄(100) on Fd-3m ZnAl₂S₄(111)", "family": "junctions of semiconductors and insulators", "design": {"substrate": "ZnAl2S4", "film": "TbPO4", "fit": 1}, "method": "One abrupt interface between two stoichiometric slabs in vacuum, at 0 K, with the film strained to the substrate. Indices are on the axes of each space group's standard setting. Each crystal was relaxed beforehand in r²SCAN+rVV10 in VASP. The learned potential PET-MAD ranked its faces and endings, and with D3 chose the arrangement, and but for magnetic metals and some other magnets set the film's thinning and inner displacements and each slab's far face, which DFT holds as they are. r²SCAN+rVV10 in our DFT code (PAW, 480 eV, dipole correction) relaxed up to 6 Å on each side of the interface, and the same atoms of each slab alone, for up to three pairs of endings. The values are those of the pair with the highest work of separation less the cost of its two cuts, which is the potential's less what the bare slabs gain in DFT. Band edges are those of the unstrained bulk crystals in HSE06, plus any spin–orbit shift from r²SCAN in VASP, lined up by the atoms' potentials in each slab's middle, and followed to the interface along any field there.", "check_against_measurements": {"summary": "The valence offsets were compared with published measurements on 103 pairs, whatever face was measured, and the conduction offsets on 40, many of them derived from measured gaps. They were 0.91 and 0.93 eV off (root mean square). Half of the valence offsets were within 0.38 eV, but 19 missed by over 1 eV, and the worst by 3.9 eV. Sorted afterwards, those with a face that is said to be made neutral by a partly filled plane, or with a warning of a field, did no better than predicting no change, and those with a gap of over 6 eV were about 1.2 eV off. The work and the dipole are unchecked. About a fifth of the library was added after this comparison: most of its magnets, ordered alloys and semimetals, every crystal of over 24 atoms, and those with Pr, Nd or a noble gas.", "properties": {"valence offset": {"bar": "missed, with a mean error in a change of 0.92 eV, against a bar of 0.35 and 1.76 for predicting no change", "least_change_taken_as_resolved": "0.95 eV"}, "conduction offset": {"bar": "missed, with a mean error in a change of 0.70 eV, against a bar of 0.35 and 1.42 for predicting no change", "least_change_taken_as_resolved": "0.95 eV"}}}, "known_limit": "Where our DFT code holds a lanthanide's 4f shell in the core, it uses pslibrary's PAW files with an added f projector. That projector was set by agreement with VASP, so a repeat in VASP isn't wholly independent. Our DFT code often warns that a k-mesh, which is shifted off Γ, lacks the crystal's symmetry. For 107 bulk crystals with that warning, the HSE06 gaps were within 0.1 eV of VASP's. Its effect on the slabs is untested.", "warnings": ["The 4f electrons of Tb are held in the core, as for a trivalent atom, by pslibrary's PAW files with an added f projector that was set by agreement with VASP.", "Nothing tests how far the two crystals would react in time, or whether this interface could be grown. Other faces, endings or oxygen contents can give very different values."], "caution": "Some of these results are doubtful; see the notes after them.", "substrate": {"formula": "ZnAl2S4", "space_group": "Fd-3m", "lattice_lengths_A": [9.982, 9.982, 9.982], "face": "(111)", "cells_in_the_ending": 2, "outer_planes_before_relaxing": "Al, Zn₂ at 0.7 Å, S₈ at 1.5 Å, Al₆ at 2.9 Å", "on_the_relaxed_bare_face": "each element's outermost atom lies at a depth of 0.0 Å for Al, 0.6 Å for Zn and 0.7 Å for S", "hse06_gap_eV": 3.41, "r2scan_rvv10_gap_without_spin_orbit_coupling_eV": 2.87, "spin_orbit_coupling_included": true, "bare_ionisation_energy_eV": 6.08, "bare_electron_affinity_eV": 2.66}, "film": {"formula": "TbPO4", "space_group": "I4_1/amd", "lattice_lengths_A": [6.882, 6.882, 6.04], "face": "(100)", "cells_in_the_ending": 1, "outer_planes_before_relaxing": "O₂, Tb₂P₂O₄ at 1.2 Å, O₂ at 2.4 Å", "on_the_relaxed_bare_face": "each element's outermost atom lies at a depth of 0.0 Å for O, 1.1 Å for P and 1.2 Å for Tb", "note": "The lattice lengths are the unstrained crystal's, and the bare levels the strained film's.", "hse06_gap_eV": 7.91, "r2scan_rvv10_gap_without_spin_orbit_coupling_eV": 6.7, "spin_orbit_coupling_included": true, "bare_ionisation_energy_eV": 8.74, "bare_electron_affinity_eV": 0.83}, "fit": "2 cells of TbPO₄(100) on 2 of ZnAl₂S₄(111), with [010] along [1-10], in 86.3 Å² and 256 atoms; the film is strained by +2.6% and +1.2% in the plane and −0.5% along its normal", "values": {"valence_offset_eV": -2.71, "conduction_offset_eV": 1.79, "work_of_separation_J_per_m2": 1.03, "shortest_distance_across_A": 1.78, "interface_dipole_eV": -0.05, "alignment": "straddling (type I), with the lower conduction edge in ZnAl₂S₄ and the higher valence edge in ZnAl₂S₄"}, "standard_errors": {}, "definitions": {"valence_offset_eV": "The film's valence edge less the substrate's.", "conduction_offset_eV": "The film's conduction edge less the substrate's.", "work_of_separation_J_per_m2": "The energy to part the interface into two relaxed slabs, with the film still strained.", "shortest_distance_across_A": "The shortest distance between an atom of the substrate and one of the film.", "interface_dipole_eV": "How far joining raises the film's levels against the substrate's, from where a common vacuum level puts them."}, "search": ["the learned potential PET-MAD, with D3's dispersion, relaxed 32 placings, and has a work of separation of 1.04 J/m² for this one", "ZnAl₂S₄(111) is made neutral by a partly filled outer plane, and ends, before relaxing and in 2 cells of its face, in Al, Zn₂ at 0.7 Å, S₈ at 1.5 Å, Al₆ at 2.9 Å", "TbPO₄ ends, before relaxing and in one cell of its face, in O₂, Tb₂P₂O₄ at 1.2 Å, O₂ at 2.4 Å", "the potential has no spin, and was given Y in place of Tb"], "other_endings": [], "bonding": "shortest distance across 1.78 Å (O–Al, the film's atom first); contacts within 1.17 times their covalent radii and 0.7 Å of both atoms' shortest: O–Al 1.2 per nm² at 1.78 Å, O–Zn 2.3 per nm² at 2.03–2.13 Å, Tb–S 3.5 per nm² at 2.94–3.45 Å", "structure": {"cell_A": [[-3.529, 6.113, 0.0], [-10.587, -6.113, 0.0], [0.0, 0.0, 56.0]], "symbols": "Al Zn Zn S S S S S S S S Al Al Al Al Al Al S S S S S S S S Zn Zn Al Al Zn Zn S S S S S S S S Al Al Al Al Al Al S S S S S S S S Zn Zn Al Al Zn Zn S S S S S S S S Al Al Al Al Al Al S S S S S S S S Zn Zn Al Al Zn Zn S S S S S S S S Al Al Al Al Al Al S S S S S S S S Zn Zn Al O O Tb Tb P P O O O O O O O O Tb Tb P P O O O O O O O O Tb Tb P P O O O O O O O O Tb Tb P P O O O O O O O O Tb Tb P P O O O O O O O O Tb Tb P P O O O O O O O O Tb Tb P P O O O O O O O O Tb Tb P P O O O O O O O O Tb Tb P P O O O O O O O O Tb Tb P P O O O O O O O O Tb Tb P P O O O O O O O O Tb Tb P P O O O O O O", "substrate_atoms": 112, "positions_from_the_learned_potential_A": [[-7.09, 4.05, 6.63], [-10.84, 1.89, 7.5], [-3.34, 2.14, 7.28], [-8.98, -2.91, 7.4], [-8.78, 3.07, 7.52], [-10.54, -0.21, 7.4], [-5.38, 3.07, 7.51], [-12.11, -2.92, 7.36], [-3.55, -0.08, 7.51], [-3.55, 6.1, 7.58], [-7.03, 0.0, 7.62], [-5.42, -0.99, 8.99], [-5.15, 5.18, 8.98], [-7.1, 1.9, 8.99], [-12.31, -1.0, 8.76], [-8.85, -1.03, 8.8], [-10.55, -4.05, 8.76], [-7.05, 4.08, 10.12], [-10.59, -2.04, 10.16], [-8.73, 0.92, 10.33], [-12.49, 0.94, 10.27], [-7.09, -1.91, 10.32], [-1.63, 0.99, 10.3], [-5.39, 0.96, 10.33], [-3.49, 4.2, 10.3], [-7.12, -4.11, 11.08], [-3.49, 2.06, 11.1], [-0.0, 0.0, 11.78], [-7.06, 0.0, 11.78], [-3.53, -2.04, 12.5], [-10.59, -2.04, 12.5], [-5.42, -0.94, 13.27], [-1.63, -0.94, 13.27], [-7.06, 1.89, 13.27], [-12.48, -0.94, 13.27], [-8.69, -0.94, 13.27], [-10.59, -4.22, 13.27], [-7.06, -4.08, 13.38], [-3.53, 2.04, 13.38], [-1.76, 1.02, 14.66], [-8.82, -5.09, 14.66], [-3.53, 4.08, 14.66], [-8.82, 1.02, 14.66], [-5.29, 1.02, 14.66], [-7.06, -2.04, 14.66], [-0.0, 0.0, 15.94], [-7.06, 0.0, 15.94], [-5.16, 2.98, 16.05], [-5.42, -3.13, 16.05], [-3.53, 0.15, 16.05], [-8.69, -3.13, 16.05], [-1.89, 2.98, 16.05], [-10.59, 0.15, 16.05], [-3.53, -2.04, 16.82], [-10.59, -2.04, 16.82], [-7.06, -4.08, 17.54], [-3.53, 2.04, 17.54], [-0.0, 0.0, 18.26], [-7.06, 0.0, 18.26], [-1.89, 1.09, 19.03], [-8.69, -5.02, 19.03], [-3.53, 3.93, 19.03], [-8.95, 1.09, 19.03], [-5.16, 1.09, 19.03], [-7.06, -2.19, 19.03], [-3.53, -2.04, 19.14], [-10.59, -2.04, 19.14], [-8.82, -3.06, 20.42], [-5.29, -3.06, 20.42], [-10.59, 0.0, 20.42], [-5.29, 3.06, 20.42], [-1.76, 3.06, 20.42], [-3.53, -0.0, 20.42], [-7.06, -4.08, 21.7], [-3.53, 2.04, 21.7], [-12.22, -1.09, 21.81], [-1.89, -1.09, 21.81], [-10.59, -3.93, 21.81], [-5.16, -1.09, 21.81], [-8.95, -1.09, 21.81], [-7.06, 2.19, 21.81], [-0.0, 0.0, 22.58], [-7.06, 0.0, 22.58], [-3.53, -2.04, 23.3], [-10.59, -2.04, 23.3], [-7.1, -4.1, 24.01], [-3.48, 2.07, 24.05], [-8.99, -3.05, 24.77], [-8.71, 3.12, 24.69], [-10.67, -0.15, 24.77], [-5.42, 3.13, 24.8], [-12.19, -2.96, 24.8], [-3.53, -0.15, 24.8], [-10.55, -6.09, 24.91], [-7.0, 0.03, 24.92], [-5.22, -1.1, 26.12], [-1.76, -1.01, 26.25], [-7.09, 2.15, 26.13], [-12.41, -1.06, 26.32], [-8.95, -1.09, 26.03], [-10.65, -4.1, 26.32], [-3.62, -2.09, 27.52], [-10.57, -2.02, 27.56], [-8.83, 0.98, 27.28], [-9.06, -5.23, 27.85], [-7.1, -2.02, 27.29], [-1.67, 0.9, 27.51], [-5.5, 0.9, 28.0], [-3.59, 4.23, 27.51], [-7.18, -4.14, 28.13], [-3.41, 2.11, 27.9], [-7.4, -0.19, 28.46], [-5.45, 0.94, 49.37], [-4.07, -2.34, 49.37], [-0.47, -0.26, 48.14], [-3.76, 1.91, 48.14], [-11.63, -2.63, 48.25], [-3.18, -1.83, 48.26], [-1.31, 1.94, 48.27], [-2.91, -0.29, 48.27], [-2.51, 4.02, 48.26], [-5.24, 3.74, 48.26], [-3.98, -2.28, 46.97], [-5.54, 0.88, 46.97], [-1.03, -0.59, 45.98], [-3.19, 2.24, 45.98], [-4.99, 1.2, 44.78], [-9.82, -5.66, 44.78], [-1.89, -1.09, 44.78], [-2.33, 2.74, 44.79], [-5.64, 3.5, 44.78], [-12.7, -1.84, 44.78], [-3.32, -0.51, 44.77], [-11.49, -3.95, 44.77], [-3.18, 2.26, 43.59], [-4.57, 5.51, 43.59], [-5.45, 0.93, 42.55], [-4.07, -2.33, 42.55], [-0.57, -0.32, 41.36], [-3.66, 1.97, 41.36], [-11.6, -2.62, 41.36], [-3.2, -1.84, 41.36], [-1.26, 1.97, 41.36], [-2.97, -0.31, 41.36], [-2.46, 4.07, 41.35], [-5.3, 3.7, 41.35], [-4.07, -2.32, 40.16], [-5.45, 0.92, 40.16], [-4.57, 5.51, 39.12], [-3.18, 2.26, 39.12], [-4.98, 1.21, 37.93], [-9.83, -5.67, 37.93], [-1.9, -1.09, 37.93], [-2.32, 2.74, 37.93], [-5.67, 3.5, 37.93], [-12.67, -1.84, 37.93], [-3.34, -0.52, 37.93], [-11.47, -3.95, 37.93], [-3.18, 2.26, 36.74], [-4.57, 5.51, 36.74], [-5.45, 0.93, 35.7], [-4.07, -2.33, 35.7], [-0.56, -0.32, 34.53], [-3.64, 1.98, 34.55], [-11.6, -2.62, 34.5], [-3.21, -1.84, 34.51], [-1.23, 1.97, 34.51], [-2.99, -0.32, 34.51], [-2.44, 4.08, 34.51], [-5.31, 3.68, 34.51], [-4.07, -2.34, 33.32], [-5.43, 0.95, 33.32], [-1.1, -0.63, 32.36], [-3.1, 2.3, 32.33], [-4.87, 1.27, 31.16], [-9.93, -5.73, 30.98], [-1.92, -1.1, 31.13], [-2.28, 2.76, 31.09], [-5.72, 3.47, 31.12], [-12.62, -1.82, 31.04], [-3.39, -0.56, 31.13], [-11.42, -3.9, 31.05], [-3.19, 2.24, 29.97], [-1.08, -0.62, 29.99], [-10.74, -2.12, 49.37], [-9.36, -5.4, 49.37], [-5.76, -3.32, 48.14], [-9.05, -1.14, 48.14], [-6.34, 0.42, 48.25], [-8.47, -4.88, 48.26], [-6.61, -1.12, 48.27], [-8.2, -3.34, 48.27], [-7.8, 0.96, 48.26], [-10.53, 0.69, 48.26], [-9.27, -5.34, 46.97], [-10.83, -2.18, 46.97], [-6.32, -3.64, 45.98], [-8.49, -0.82, 45.98], [-10.29, -1.86, 44.78], [-4.52, -2.6, 44.78], [-7.18, -4.14, 44.78], [-7.63, -0.32, 44.79], [-10.93, 0.44, 44.78], [-7.4, 1.21, 44.78], [-8.62, -3.56, 44.77], [-6.19, -0.9, 44.77], [-8.48, -0.8, 43.59], [-9.86, 2.45, 43.59], [-10.74, -2.13, 42.55], [-9.36, -5.38, 42.55], [-5.86, -3.37, 41.36], [-8.95, -1.08, 41.36], [-6.31, 0.44, 41.36], [-8.5, -4.9, 41.36], [-6.55, -1.09, 41.36], [-8.26, -3.37, 41.36], [-7.75, 1.01, 41.35], [-10.59, 0.64, 41.35], [-9.36, -5.38, 40.16], [-10.74, -2.13, 40.16], [-9.86, 2.45, 39.12], [-8.48, -0.8, 39.12], [-10.27, -1.85, 37.93], [-4.54, -2.61, 37.93], [-7.19, -4.14, 37.93], [-7.61, -0.31, 37.93], [-10.96, 0.44, 37.93], [-7.38, 1.21, 37.93], [-8.63, -3.57, 37.93], [-6.18, -0.89, 37.93], [-8.48, -0.8, 36.74], [-9.86, 2.45, 36.74], [-10.74, -2.13, 35.7], [-9.36, -5.38, 35.7], [-5.87, -3.38, 34.55], [-8.96, -1.09, 34.57], [-6.3, 0.44, 34.51], [-8.52, -4.91, 34.49], [-6.53, -1.09, 34.49], [-8.28, -3.37, 34.49], [-7.74, 1.01, 34.49], [-10.6, 0.63, 34.5], [-9.36, -5.39, 33.28], [-10.74, -2.12, 33.29], [-6.37, -3.68, 32.31], [-8.47, -0.81, 32.31], [-10.26, -1.85, 31.1], [-4.54, -2.62, 31.15], [-7.23, -4.17, 31.13], [-7.52, -0.26, 31.26], [-10.98, 0.41, 31.07], [-7.32, 1.26, 31.21], [-8.67, -3.59, 31.07], [-6.1, -0.85, 31.21], [-8.25, -0.68, 29.94], [-6.38, -3.68, 29.93]], "relaxed_positions_A": [[-7.09, 4.05, 6.63], [-10.84, 1.89, 7.5], [-3.34, 2.14, 7.28], [-8.98, -2.91, 7.4], [-8.78, 3.07, 7.52], [-10.54, -0.21, 7.4], [-5.38, 3.07, 7.51], [-12.11, -2.92, 7.36], [-3.55, -0.08, 7.51], [-3.55, 6.1, 7.58], [-7.03, 0.0, 7.62], [-5.42, -0.99, 8.99], [-5.15, 5.18, 8.98], [-7.1, 1.9, 8.99], [-12.31, -1.0, 8.76], [-8.85, -1.03, 8.8], [-10.55, -4.05, 8.76], [-7.05, 4.08, 10.12], [-10.59, -2.04, 10.16], [-8.73, 0.92, 10.33], [-12.49, 0.94, 10.27], [-7.09, -1.91, 10.32], [-1.63, 0.99, 10.3], [-5.39, 0.96, 10.33], [-3.49, 4.2, 10.3], [-7.12, -4.11, 11.08], [-3.49, 2.06, 11.1], [0.0, 0.0, 11.78], [-7.06, 0.0, 11.78], [-3.53, -2.04, 12.5], [-10.59, -2.04, 12.5], [-5.42, -0.94, 13.27], [-1.63, -0.94, 13.27], [-7.06, 1.89, 13.27], [-12.48, -0.94, 13.27], [-8.69, -0.94, 13.27], [-10.59, -4.22, 13.27], [-7.06, -4.08, 13.38], [-3.53, 2.04, 13.38], [-1.76, 1.02, 14.66], [-8.82, -5.09, 14.66], [-3.53, 4.08, 14.66], [-8.82, 1.02, 14.66], [-5.29, 1.02, 14.66], [-7.06, -2.04, 14.66], [0.0, 0.0, 15.94], [-7.06, 0.0, 15.94], [-5.16, 2.98, 16.05], [-5.42, -3.13, 16.05], [-3.53, 0.15, 16.05], [-8.69, -3.13, 16.05], [-1.89, 2.98, 16.05], [-10.59, 0.15, 16.05], [-3.53, -2.04, 16.82], [-10.59, -2.04, 16.82], [-7.06, -4.08, 17.54], [-3.53, 2.04, 17.54], [0.0, 0.0, 18.26], [-7.06, 0.0, 18.26], [-1.89, 1.09, 19.03], [-8.69, -5.02, 19.03], [-3.53, 3.93, 19.03], [-8.95, 1.09, 19.03], [-5.16, 1.09, 19.03], [-7.06, -2.19, 19.03], [-3.53, -2.04, 19.14], [-10.59, -2.04, 19.14], [-8.82, -3.06, 20.42], [-5.29, -3.06, 20.42], [-10.59, 0.0, 20.42], [-5.29, 3.06, 20.42], [-1.76, 3.06, 20.42], [-3.53, 0.0, 20.42], [-7.06, -4.08, 21.7], [-3.53, 2.04, 21.7], [-12.22, -1.09, 21.81], [-1.89, -1.09, 21.81], [-10.59, -3.93, 21.81], [-5.16, -1.09, 21.81], [-8.95, -1.09, 21.81], [-7.06, 2.19, 21.81], [0.0, 0.0, 22.58], [-7.06, 0.0, 22.58], [-3.53, -2.04, 23.3], [-10.59, -2.04, 23.3], [-7.13, -4.12, 23.99], [-3.49, 2.06, 24.04], [-9.0, -3.04, 24.8], [-8.74, 3.11, 24.67], [-10.66, -0.16, 24.79], [-5.42, 3.13, 24.81], [-12.2, -2.97, 24.81], [-3.53, -0.15, 24.81], [-10.55, -6.09, 24.93], [-6.99, 0.04, 24.95], [-5.22, -1.15, 26.1], [-1.75, -1.01, 26.25], [-7.14, 2.17, 26.1], [-12.42, -1.07, 26.33], [-8.95, -1.09, 26.06], [-10.67, -4.11, 26.33], [-3.64, -2.1, 27.54], [-10.57, -2.03, 27.61], [-8.82, 0.98, 27.31], [-9.06, -5.23, 27.91], [-7.09, -2.01, 27.31], [-1.67, 0.89, 27.54], [-5.49, 0.91, 28.26], [-3.6, 4.23, 27.55], [-7.17, -4.14, 28.14], [-3.43, 2.1, 27.87], [-7.39, -0.19, 28.48], [-5.44, 0.94, 49.39], [-4.06, -2.34, 49.39], [-0.46, -0.26, 48.17], [-3.75, 1.91, 48.17], [-11.63, -2.63, 48.28], [-3.17, -1.83, 48.28], [-1.31, 1.94, 48.29], [-2.9, -0.29, 48.29], [-2.5, 4.02, 48.29], [-5.23, 3.75, 48.29], [-3.97, -2.28, 47.0], [-5.53, 0.88, 47.0], [-1.02, -0.58, 46.0], [-3.19, 2.24, 46.0], [-4.99, 1.2, 44.8], [-9.81, -5.65, 44.81], [-1.88, -1.08, 44.81], [-2.33, 2.74, 44.81], [-5.63, 3.5, 44.81], [-12.69, -1.84, 44.81], [-3.31, -0.5, 44.8], [-11.48, -3.95, 44.8], [-3.18, 2.26, 43.61], [-4.56, 5.51, 43.61], [-5.44, 0.93, 42.57], [-4.06, -2.33, 42.57], [-0.56, -0.32, 41.38], [-3.65, 1.97, 41.38], [-11.6, -2.61, 41.38], [-3.2, -1.84, 41.38], [-1.25, 1.97, 41.38], [-2.96, -0.31, 41.38], [-2.45, 4.07, 41.38], [-5.29, 3.7, 41.38], [-4.06, -2.32, 40.19], [-5.44, 0.92, 40.19], [-4.56, 5.51, 39.15], [-3.18, 2.26, 39.15], [-4.97, 1.21, 37.96], [-9.82, -5.67, 37.96], [-1.89, -1.09, 37.96], [-2.31, 2.74, 37.96], [-5.66, 3.5, 37.96], [-12.66, -1.84, 37.96], [-3.33, -0.51, 37.95], [-11.46, -3.94, 37.95], [-3.18, 2.26, 36.76], [-4.56, 5.51, 36.76], [-5.44, 0.93, 35.72], [-4.06, -2.33, 35.72], [-0.55, -0.31, 34.52], [-3.64, 1.98, 34.54], [-11.59, -2.61, 34.52], [-3.2, -1.84, 34.53], [-1.22, 1.97, 34.53], [-2.99, -0.31, 34.53], [-2.43, 4.08, 34.53], [-5.3, 3.69, 34.54], [-4.06, -2.34, 33.33], [-5.43, 0.95, 33.34], [-1.09, -0.63, 32.37], [-3.07, 2.31, 32.34], [-4.87, 1.27, 31.12], [-9.92, -5.72, 30.94], [-1.92, -1.1, 31.13], [-2.27, 2.77, 31.09], [-5.71, 3.47, 31.14], [-12.6, -1.81, 31.05], [-3.38, -0.56, 31.14], [-11.4, -3.89, 31.05], [-3.16, 2.25, 29.97], [-1.08, -0.62, 29.98], [-10.74, -2.12, 49.39], [-9.35, -5.4, 49.39], [-5.75, -3.32, 48.17], [-9.04, -1.14, 48.17], [-6.33, 0.42, 48.28], [-8.46, -4.88, 48.28], [-6.6, -1.12, 48.29], [-8.19, -3.34, 48.29], [-7.8, 0.96, 48.29], [-10.53, 0.69, 48.29], [-9.26, -5.34, 47.0], [-10.83, -2.17, 47.0], [-6.32, -3.64, 46.0], [-8.48, -0.81, 46.0], [-10.28, -1.85, 44.8], [-4.51, -2.6, 44.81], [-7.17, -4.14, 44.81], [-7.62, -0.32, 44.81], [-10.93, 0.44, 44.81], [-7.4, 1.21, 44.81], [-8.61, -3.56, 44.8], [-6.19, -0.9, 44.8], [-8.47, -0.79, 43.61], [-9.85, 2.45, 43.61], [-10.74, -2.13, 42.57], [-9.35, -5.38, 42.57], [-5.85, -3.37, 41.38], [-8.94, -1.08, 41.38], [-6.3, 0.44, 41.38], [-8.49, -4.9, 41.38], [-6.54, -1.09, 41.38], [-8.25, -3.37, 41.38], [-7.74, 1.01, 41.38], [-10.58, 0.64, 41.38], [-9.35, -5.38, 40.19], [-10.73, -2.13, 40.19], [-9.85, 2.46, 39.15], [-8.47, -0.8, 39.15], [-10.26, -1.84, 37.96], [-4.53, -2.61, 37.96], [-7.19, -4.14, 37.96], [-7.61, -0.31, 37.96], [-10.95, 0.44, 37.96], [-7.37, 1.22, 37.96], [-8.62, -3.57, 37.95], [-6.17, -0.89, 37.95], [-8.47, -0.79, 36.76], [-9.85, 2.45, 36.76], [-10.74, -2.13, 35.72], [-9.35, -5.38, 35.72], [-5.86, -3.38, 34.55], [-8.96, -1.09, 34.56], [-6.29, 0.45, 34.52], [-8.51, -4.9, 34.51], [-6.52, -1.08, 34.51], [-8.28, -3.37, 34.53], [-7.73, 1.02, 34.52], [-10.6, 0.64, 34.53], [-9.34, -5.39, 33.3], [-10.74, -2.12, 33.31], [-6.37, -3.68, 32.33], [-8.48, -0.81, 32.33], [-10.24, -1.84, 31.04], [-4.54, -2.62, 31.13], [-7.22, -4.17, 31.13], [-7.52, -0.26, 31.28], [-10.96, 0.41, 31.08], [-7.33, 1.26, 31.26], [-8.65, -3.58, 31.08], [-6.11, -0.86, 31.26], [-8.25, -0.68, 29.96], [-6.36, -3.67, 29.95]], "largest_force_eV_per_A": 0.079}, "notes_on_the_results": {"warnings": ["Alone, the slab of ZnAl₂S₄ has states deep in its gap, as a face that isn't fully reconstructed does. Its bare levels, the dipole and the work may therefore be far from a real surface's, and so may the line-up where the crystals hardly bond."]}, "run_times": ["structure search with the learned potential PET-MAD and D3 (256 atoms): 913 s on 16 vCPUs (AMD EPYC).", "r²SCAN+rVV10 potentials and edges of a bulk crystal in our DFT code, 2 runs (12 to 14 atoms): 5 to 11 s each on 16 vCPUs (AMD EPYC, Intel Xeon).", "HSE06 band edges of a bulk crystal in our DFT code (14 atoms): 12 s on 16 vCPUs (AMD EPYC).", "HSE06 band edges of a bulk crystal in our DFT code (12 atoms): 36 s on 16 vCPUs (AMD EPYC).", "r²SCAN+rVV10 relaxation of a slab in our DFT code, 3 runs (112 to 256 atoms): 152 to 825 s each on 16 vCPUs (Intel Xeon).", "r²SCAN+rVV10 single point of a slab in our DFT code, 3 runs (112 to 256 atoms): 93 to 409 s each on 16 vCPUs (Intel Xeon)."]}